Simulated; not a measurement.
{"material": "I4₁/amd TiO₂(101) on P-31m SrSb₂O₆(10-11)", "family": "junctions of semiconductors and insulators", "design": {"substrate": "SrSb2O6", "film": "TiO2 I4_1/amd", "fit": 1}, "method": "One abrupt interface between two stoichiometric slabs in vacuum, at 0 K, with the film strained to the substrate. Indices are on the axes of each space group's standard setting. Each crystal was relaxed beforehand in r²SCAN+rVV10 in VASP. The learned potential PET-MAD ranked its faces and endings, and with D3 chose the arrangement, and but for magnetic metals and some other magnets set the film's thinning and inner displacements and each slab's far face, which DFT holds as they are. r²SCAN+rVV10 in our DFT code (PAW, 480 eV, dipole correction) relaxed up to 6 Å on each side of the interface, and the same atoms of each slab alone, for up to three pairs of endings. The values are those of the pair with the highest work of separation less the cost of its two cuts, which is the potential's less what the bare slabs gain in DFT. Band edges are those of the unstrained bulk crystals in HSE06, plus any spin–orbit shift from r²SCAN in VASP, lined up by the atoms' potentials in each slab's middle, and followed to the interface along any field there.", "check_against_measurements": {"summary": "The valence offsets were compared with published measurements on 103 pairs, whatever face was measured, and the conduction offsets on 40, many of them derived from measured gaps. They were 0.91 and 0.93 eV off (root mean square). Half of the valence offsets were within 0.38 eV, but 19 missed by over 1 eV, and the worst by 3.9 eV. Sorted afterwards, those with a face that is said to be made neutral by a partly filled plane, or with a warning of a field, did no better than predicting no change, and those with a gap of over 6 eV were about 1.2 eV off. The work and the dipole are unchecked. About a fifth of the library was added after this comparison: most of its magnets, ordered alloys and semimetals, every crystal of over 24 atoms, and those with Pr, Nd or a noble gas.", "properties": {"valence offset": {"bar": "missed, with a mean error in a change of 0.92 eV, against a bar of 0.35 and 1.76 for predicting no change", "least_change_taken_as_resolved": "0.95 eV"}, "conduction offset": {"bar": "missed, with a mean error in a change of 0.70 eV, against a bar of 0.35 and 1.42 for predicting no change", "least_change_taken_as_resolved": "0.95 eV"}}}, "known_limit": "Our DFT code often warns that a k-mesh, which is shifted off Γ, lacks the crystal's symmetry. For 107 bulk crystals with that warning, the HSE06 gaps were within 0.1 eV of VASP's. Its effect on the slabs is untested.", "warnings": ["Nothing tests how far the two crystals would react in time, or whether this interface could be grown. Other faces, endings or oxygen contents can give very different values."], "caution": "Some of these results are doubtful; see the notes after them.", "substrate": {"formula": "SrSb2O6", "space_group": "P-31m", "lattice_lengths_A": [5.286, 5.286, 5.347], "face": "(10-11)", "cells_in_the_ending": 1, "outer_planes_before_relaxing": "O₂, SbO at 0.7 Å, SrO at 1.3 Å, Sb at 1.7 Å", "on_the_relaxed_bare_face": "each element's outermost atom lies at a depth of 0.0 Å for O, 0.7 Å for Sb and 1.0 Å for Sr", "hse06_gap_eV": 4.86, "r2scan_rvv10_gap_without_spin_orbit_coupling_eV": 3.7, "spin_orbit_coupling_included": true, "bare_ionisation_energy_eV": 8.79, "bare_electron_affinity_eV": 3.93}, "film": {"formula": "TiO2", "space_group": "I4_1/amd", "lattice_lengths_A": [3.785, 3.785, 9.516], "face": "(101)", "cells_in_the_ending": 1, "outer_planes_before_relaxing": "O, TiO at 0.8 Å, TiO at 1.5 Å, O at 2.3 Å", "on_the_relaxed_bare_face": "each element's outermost atom lies at a depth of 0.0 Å for O and 0.8 Å for Ti", "note": "The lattice lengths are the unstrained crystal's, and the bare levels the strained film's.", "hse06_gap_eV": 3.59, "r2scan_rvv10_gap_without_spin_orbit_coupling_eV": 2.48, "spin_orbit_coupling_included": false, "bare_ionisation_energy_eV": 8.47, "bare_electron_affinity_eV": 4.88}, "fit": "2 cells of TiO₂(101) on 1 of SrSb₂O₆(10-11), with [1-1-1] along [1-210], in 37.2 Å² and 126 atoms; the film is strained by −0.7% and −3.4% in the plane and +2.2% along its normal", "values": {"valence_offset_eV": 0.83, "conduction_offset_eV": -0.43, "work_of_separation_J_per_m2": 1.89, "shortest_distance_across_A": 1.94, "interface_dipole_eV": 0.52, "alignment": "straddling (type I), with the lower conduction edge in TiO₂ and the higher valence edge in TiO₂"}, "standard_errors": {}, "definitions": {"valence_offset_eV": "The film's valence edge less the substrate's.", "conduction_offset_eV": "The film's conduction edge less the substrate's.", "work_of_separation_J_per_m2": "The energy to part the interface into two relaxed slabs, with the film still strained.", "shortest_distance_across_A": "The shortest distance between an atom of the substrate and one of the film.", "interface_dipole_eV": "How far joining raises the film's levels against the substrate's, from where a common vacuum level puts them."}, "search": ["the learned potential PET-MAD, with D3's dispersion, relaxed 32 placings, and has a work of separation of 1.94 J/m² for this one", "SrSb₂O₆ ends, before relaxing and in one cell of its face, in O₂, SbO at 0.7 Å, SrO at 1.3 Å, Sb at 1.7 Å", "TiO₂ ends, before relaxing and in one cell of its face, in O, TiO at 0.8 Å, TiO at 1.5 Å, O at 2.3 Å"], "other_endings": [], "bonding": "shortest distance across 1.94 Å (Ti–O, the film's atom first); contacts within 1.17 times their covalent radii and 0.7 Å of both atoms' shortest: Ti–O 5.4 per nm² at 1.94–2.10 Å, O–Sb 2.7 per nm² at 1.99 Å, O–Sr 2.7 per nm² at 2.47 Å", "structure": {"cell_A": [[5.286, 0.0, 0.0], [-2.643, 7.039, 0.0], [0.0, 0.0, 56.0]], "symbols": "O O Sb O Sr O Sb O O O O Sb O Sr O Sb O O O O Sb O Sr O Sb O O O O Sb O Sr O Sb O O O O Sb O Sr O Sb O O O O Sb O Sr O Sb O O O Ti O O Ti O O Ti O O Ti O O Ti O O Ti O O Ti O O Ti O O Ti O O Ti O O Ti O O Ti O O Ti O O Ti O O Ti O O Ti O O Ti O O Ti O O Ti O O Ti O O Ti O O Ti O O Ti O O Ti O", "substrate_atoms": 54, "positions_from_the_learned_potential_A": [[3.73, 3.11, 7.44], [4.78, 0.35, 7.47], [-0.04, 2.03, 8.13], [0.98, 3.77, 8.16], [0.15, 6.21, 8.49], [1.72, 1.43, 8.86], [2.66, 3.19, 9.09], [3.3, 5.04, 9.53], [4.27, 2.21, 9.82], [0.99, 6.16, 10.84], [1.96, 3.38, 10.95], [2.64, 5.19, 11.41], [-1.66, 6.9, 11.73], [0.02, 2.18, 12.06], [-1.0, 4.48, 12.3], [0.0, 6.19, 12.59], [3.29, 0.98, 13.03], [1.65, 5.22, 13.16], [1.0, 2.1, 14.34], [-0.65, 6.34, 14.47], [2.64, 1.13, 14.91], [3.64, 2.84, 15.19], [2.64, 5.15, 15.48], [4.29, 0.42, 15.78], [0.0, 2.12, 16.06], [0.65, 3.96, 16.5], [1.65, 1.15, 16.63], [-1.65, 5.08, 17.81], [-0.65, 2.28, 17.94], [-0.0, 4.11, 18.38], [1.0, 5.81, 18.67], [2.64, 1.09, 18.96], [1.65, 3.4, 19.25], [2.64, 5.1, 19.54], [-1.99, 6.93, 19.98], [-1.0, 4.13, 20.11], [3.64, 1.02, 21.29], [1.99, 5.25, 21.42], [-0.0, 0.05, 21.86], [0.98, 1.76, 22.16], [0.03, 4.08, 22.48], [-1.0, 6.38, 22.76], [2.64, 1.06, 23.01], [3.27, 2.91, 23.44], [4.28, 0.07, 23.58], [1.06, 4.04, 24.9], [2.02, 1.2, 24.91], [2.71, 3.02, 25.35], [-1.59, 4.72, 25.72], [-2.6, 6.98, 25.83], [4.41, 2.28, 26.05], [0.03, 4.0, 26.62], [0.66, 5.78, 27.14], [1.74, 2.99, 27.14], [0.68, 2.18, 48.56], [2.19, 2.76, 47.76], [3.3, 1.17, 48.0], [3.95, 3.43, 47.07], [-0.34, 1.79, 47.07], [1.38, 2.45, 46.21], [4.58, 1.66, 45.04], [0.92, 2.28, 44.31], [1.93, 0.65, 44.17], [2.64, 2.93, 43.51], [3.61, 1.28, 43.34], [0.03, 1.93, 42.67], [3.29, 1.18, 41.45], [-0.3, 1.82, 40.77], [0.68, 0.18, 40.6], [1.37, 2.45, 39.92], [2.35, 0.8, 39.75], [4.05, 1.45, 39.07], [2.02, 0.7, 37.85], [3.72, 1.34, 37.17], [3.38, 3.21, 37.01], [0.11, 1.97, 36.32], [1.09, 0.32, 36.15], [2.79, 0.96, 35.48], [0.76, 0.22, 34.26], [2.46, 0.86, 33.58], [2.13, 2.74, 33.44], [4.14, 1.49, 32.75], [3.77, 3.35, 32.59], [1.52, 0.51, 31.9], [3.54, 3.17, 30.66], [1.15, 0.37, 29.92], [0.96, 2.28, 29.87], [2.86, 1.02, 28.9], [2.6, 2.88, 29.04], [-0.94, 3.65, 28.34], [-0.64, 5.7, 48.56], [0.87, 6.28, 47.76], [1.98, 4.69, 48.0], [2.63, 6.95, 47.07], [-1.66, 5.31, 47.07], [0.06, 5.97, 46.21], [3.26, 5.18, 45.04], [-0.4, 5.8, 44.31], [0.61, 4.17, 44.17], [1.32, 6.45, 43.51], [2.29, 4.8, 43.34], [-1.29, 5.45, 42.67], [1.97, 4.7, 41.45], [-1.62, 5.34, 40.77], [-0.64, 3.7, 40.6], [0.05, 5.97, 39.92], [1.03, 4.32, 39.75], [2.73, 4.96, 39.07], [0.7, 4.22, 37.85], [2.4, 4.86, 37.17], [2.06, 6.73, 37.01], [-1.21, 5.49, 36.32], [-0.23, 3.84, 36.15], [1.47, 4.48, 35.48], [-0.56, 3.74, 34.26], [1.14, 4.38, 33.58], [0.8, 6.25, 33.43], [2.8, 5.0, 32.68], [2.48, 6.9, 32.53], [0.21, 4.02, 31.93], [2.12, 6.83, 30.66], [-0.03, 3.98, 30.07], [-0.43, 5.83, 29.91], [1.63, 4.55, 29.29], [1.22, 6.42, 28.87], [0.21, 0.01, 28.31]], "relaxed_positions_A": [[3.73, 3.11, 7.44], [4.78, 0.35, 7.47], [-0.04, 2.03, 8.13], [0.98, 3.77, 8.16], [0.15, 6.21, 8.49], [1.72, 1.43, 8.86], [2.66, 3.19, 9.09], [3.3, 5.04, 9.53], [4.27, 2.21, 9.82], [0.99, 6.16, 10.84], [1.96, 3.38, 10.95], [2.64, 5.19, 11.41], [-1.66, 6.9, 11.73], [0.02, 2.18, 12.06], [-1.0, 4.48, 12.3], [0.0, 6.19, 12.59], [3.29, 0.98, 13.03], [1.65, 5.22, 13.16], [1.0, 2.1, 14.34], [-0.65, 6.34, 14.47], [2.64, 1.13, 14.91], [3.64, 2.84, 15.19], [2.64, 5.15, 15.48], [4.29, 0.42, 15.78], [0.0, 2.12, 16.06], [0.65, 3.96, 16.5], [1.65, 1.15, 16.63], [-1.65, 5.08, 17.81], [-0.65, 2.28, 17.94], [0.0, 4.11, 18.38], [1.0, 5.81, 18.67], [2.64, 1.09, 18.96], [1.65, 3.4, 19.25], [2.64, 5.1, 19.54], [-1.99, 6.93, 19.98], [-1.0, 4.13, 20.11], [3.64, 1.02, 21.29], [1.99, 5.25, 21.42], [0.0, 0.05, 21.86], [0.99, 1.75, 22.15], [0.03, 4.08, 22.49], [-1.0, 6.38, 22.75], [2.64, 1.05, 23.01], [3.27, 2.9, 23.42], [4.28, 0.06, 23.57], [1.07, 4.03, 24.88], [2.02, 1.19, 24.9], [2.72, 3.01, 25.34], [-1.58, 4.71, 25.69], [-2.6, 6.97, 25.83], [4.41, 2.27, 26.03], [0.03, 3.98, 26.61], [0.68, 5.76, 27.13], [1.75, 2.97, 27.12], [0.67, 2.16, 48.56], [2.18, 2.74, 47.76], [3.29, 1.15, 47.99], [3.95, 3.41, 47.06], [-0.35, 1.77, 47.06], [1.37, 2.43, 46.2], [4.58, 1.64, 45.04], [0.92, 2.26, 44.3], [1.93, 0.63, 44.17], [2.63, 2.91, 43.5], [3.61, 1.27, 43.34], [0.02, 1.91, 42.66], [3.28, 1.16, 41.44], [-0.31, 1.8, 40.76], [0.67, 0.16, 40.6], [1.37, 2.43, 39.91], [2.34, 0.79, 39.74], [4.04, 1.43, 39.07], [2.02, 0.68, 37.85], [3.71, 1.32, 37.17], [3.37, 3.2, 37.0], [0.1, 1.95, 36.31], [1.08, 0.3, 36.14], [2.78, 0.95, 35.47], [0.75, 0.2, 34.25], [2.45, 0.84, 33.57], [2.12, 2.72, 33.42], [4.13, 1.48, 32.74], [3.78, 3.33, 32.59], [1.51, 0.49, 31.88], [3.54, 3.15, 30.64], [1.16, 0.35, 29.92], [0.96, 2.26, 29.84], [2.87, 1.0, 28.89], [2.61, 2.87, 29.03], [-0.94, 3.64, 28.31], [-0.65, 5.68, 48.56], [0.86, 6.26, 47.76], [1.97, 4.67, 47.99], [2.63, 6.93, 47.06], [-1.67, 5.29, 47.06], [0.05, 5.95, 46.2], [3.26, 5.16, 45.04], [-0.41, 5.78, 44.3], [0.61, 4.15, 44.17], [1.31, 6.43, 43.5], [2.29, 4.79, 43.34], [-1.3, 5.43, 42.66], [1.96, 4.68, 41.44], [-1.63, 5.32, 40.76], [-0.65, 3.68, 40.6], [0.04, 5.95, 39.91], [1.02, 4.3, 39.74], [2.72, 4.95, 39.07], [0.69, 4.2, 37.85], [2.39, 4.84, 37.17], [2.05, 6.72, 37.0], [-1.22, 5.47, 36.31], [-0.24, 3.82, 36.14], [1.46, 4.47, 35.47], [-0.57, 3.72, 34.25], [1.13, 4.36, 33.57], [0.8, 6.23, 33.41], [2.8, 4.98, 32.67], [2.48, 6.88, 32.53], [0.2, 3.99, 31.92], [2.12, 6.82, 30.65], [-0.02, 3.96, 30.05], [-0.43, 5.8, 29.89], [1.64, 4.54, 29.28], [1.24, 6.4, 28.87], [0.22, -0.01, 28.29]], "largest_force_eV_per_A": 0.04}, "notes_on_the_results": {"warnings": ["The slab of TiO₂ carries a field, by which its levels are put 0.24 eV lower at the interface than in its middle. The values are less sure for that."]}, "run_times": ["structure search with the learned potential PET-MAD and D3 (126 atoms): 347 s on 16 vCPUs (AMD EPYC).", "r²SCAN+rVV10 potentials and edges of a bulk crystal in our DFT code, 2 runs (6 to 9 atoms): 5 to 7 s each on 16 vCPUs (AMD EPYC, Intel Xeon).", "HSE06 band edges of a bulk crystal in our DFT code, 2 runs (6 to 9 atoms): 8 to 9 s each on 16 vCPUs (AMD EPYC).", "r²SCAN+rVV10 relaxation of a slab in our DFT code, 3 runs (54 to 126 atoms): 38 to 316 s each on 16 vCPUs (AMD EPYC).", "r²SCAN+rVV10 single point of a slab in our DFT code, 3 runs (54 to 126 atoms): 21 to 134 s each on 16 vCPUs (AMD EPYC)."]}